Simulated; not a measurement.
{"material": "P6₃/mmc Er(0001) on P6₃mc AlN(0001)A", "family": "metals on semiconductors and insulators", "design": {"substrate": "AlN", "film": "Er", "fit": 1}, "method": "One abrupt interface between two stoichiometric slabs in vacuum, at 0 K, with the film strained to the substrate. Indices are on the axes of each space group's standard setting. Each crystal was relaxed beforehand in r²SCAN+rVV10 in VASP. The learned potential PET-MAD ranked its faces and endings, and with D3 chose the arrangement, and but for magnetic metals and some other magnets set the film's thinning and inner displacements and each slab's far face, which DFT holds as they are. r²SCAN+rVV10 in our DFT code (PAW, 480 eV, dipole correction) relaxed up to 6 Å on each side of the interface, and the same atoms of each slab alone, for up to three pairs of endings. The values are those of the pair with the highest work of separation less the cost of its two cuts, which is the potential's less what the bare slabs gain in DFT. Band edges are those of the unstrained bulk crystals in HSE06, plus any spin–orbit shift from r²SCAN in VASP, lined up by the atoms' potentials in each slab's middle, and followed to the interface along any field there.", "check_against_measurements": {"summary": "The barriers were compared with published measurements on 249 pairs, whatever face was measured and with a pair's two barriers related by its measured gap, and were 0.45 eV off for electrons and 0.53 for holes (root mean square), with the largest misses on wide gaps. Their differences between two substrates under one metal beat predicting none, though for electrons only narrowly without the gaps of over 5 eV, but those between two metals on one substrate didn't: they were 0.44 eV off against 0.38, though 70% of those measured at 0.2 eV or more had the right sign. The works were compared with those of 62 pairs, mostly from liquid drops on ceramics or glass and then raised by 28% (the median by which the solid metals' calculated surface energies exceed their liquids' measured surface tensions), and were 0.76 J/m² too high on average, most of all on nitrides, SiC and diamond, and their differences were worse than predicting none (1.04 against 0.54 J/m²). The dipole is unchecked. Where two metals' barriers were calculated to differ by 0.65 eV or more, the measured difference was typically a third of that, so a ranking of metals is the calculation's, and may not hold in real contacts. The 25 electron barriers that were calculated at 0.6 eV or less, with 1.5 eV or more for holes, were 0.5 eV too low on average. About a fifth of the library was added after this comparison: most of its magnets, ordered alloys and semimetals, every crystal of over 24 atoms, and those with Pr, Nd or a noble gas. Eleven electron barriers with those metals, seven of them Cr's, were then 0.77 eV off, or 0.43 without Cr on BN, which was 2.2 eV too low. Three more were stopped unfinished.", "properties": {"electron barrier": {"bar": "missed, with an error in a change of substrate of 0.63 eV, against a bar of 0.40 and 1.31 for predicting no change", "least_change_taken_as_resolved": "0.65 eV"}, "hole barrier": {"bar": "missed, with an error in a change of substrate of 0.80 eV, against a bar of 0.40 and 1.71 for predicting no change", "least_change_taken_as_resolved": "0.8 eV"}}, "failed": {"a barrier's change between two metals on one substrate": "an error of 0.44 eV, against a bar of 0.40 and 0.38 for predicting no change", "work of separation": "an error in a change of 1.04 J/m², against a bar of 0.45 and 0.54 for predicting no change"}}, "known_limit": "Against measurements of liquid metals on crystals with a gap, this method's works of separation did worse than predicting no change. They are those of ideal, clean faces, and can be many times the measured ones, above all on diamond, SiC and nitrides. Where our DFT code holds a lanthanide's 4f shell in the core, it uses pslibrary's PAW files with an added f projector. That projector was set by agreement with VASP, so a repeat in VASP isn't wholly independent.", "warnings": ["The 4f electrons of Er are held in the core, as for a trivalent atom, by pslibrary's PAW files with an added f projector that was set by agreement with VASP.", "Nothing tests how far the two crystals would react in time, or whether this interface could be grown. Other faces, endings or oxygen contents can give very different values."], "caution": "Some of these results are doubtful; see the notes after them.", "substrate": {"formula": "AlN", "space_group": "P6_3mc", "lattice_lengths_A": [3.102, 3.102, 4.972], "face": "(0001)A", "cells_in_the_ending": 4, "outer_planes_before_relaxing": "Al₃, N₄ at 0.6 Å, Al₄ at 2.5 Å", "on_the_relaxed_bare_face": "each element's outermost atom lies at a depth of 0.0 Å for Al and 0.2 Å for N", "hse06_gap_eV": 5.64, "r2scan_rvv10_gap_without_spin_orbit_coupling_eV": 4.88, "spin_orbit_coupling_included": false, "bare_ionisation_energy_eV": 5.82, "bare_electron_affinity_eV": 0.17}, "film": {"formula": "Er", "space_group": "P6_3/mmc", "lattice_lengths_A": [3.568, 3.568, 5.516], "face": "(0001)", "cells_in_the_ending": 1, "outer_planes_before_relaxing": "Er, Er at 2.8 Å", "note": "The lattice lengths are the unstrained crystal's, and the bare levels the strained film's.", "bare_work_function_eV": 3.37}, "fit": "3 cells of Er(0001) on 4 of AlN(0001)A, with [01-10] along [11-20], in 33.3 Å² and 87 atoms; the film is strained by +0.4% and +0.4% in the plane and −0.3% along its normal", "values": {"electron_barrier_eV": 2.88, "hole_barrier_eV": 2.76, "work_of_separation_J_per_m2": 3.56, "shortest_distance_across_A": 2.23, "interface_dipole_eV": 0.32}, "standard_errors": {}, "definitions": {"electron_barrier_eV": "The substrate's conduction edge less the Fermi level.", "hole_barrier_eV": "The Fermi level less the substrate's valence edge.", "work_of_separation_J_per_m2": "The energy to part the interface into two relaxed slabs, with the film still strained.", "shortest_distance_across_A": "The shortest distance between an atom of the substrate and one of the film.", "interface_dipole_eV": "How far joining raises the film's levels against the substrate's, from where a common vacuum level puts them."}, "search": ["the learned potential PET-MAD, with D3's dispersion, relaxed 32 placings of 2 pairs of endings, and has a work of separation of 3.46 J/m² for this one", "AlN(0001)A is made neutral by a partly filled outer plane, and ends, before relaxing and in 4 cells of its face, in Al₃, N₄ at 0.6 Å, Al₄ at 2.5 Å", "Er ends, before relaxing and in one cell of its face, in Er, Er at 2.8 Å", "the potential has no spin, and was given Y in place of Er"], "other_endings": ["in the same DFT with AlN ending in N, Al₄ at 1.9 Å, N₄ at 2.5 Å, which ranks 0.50 J/m² behind: electron barrier 2.56 eV, hole barrier 3.09 eV, dipole −1.74 eV and work of separation 3.34 J/m², with a bare ionisation energy of 8.20 eV for AlN and Er–N nearest across (its joined cell's furthest atom, of Er, moved 0.34 Å; less sure, for a field in a slab, states deep in a bare slab's gap and a rearranged bare slab)"], "bonding": "shortest distance across 2.23 Å (Er–N, the film's atom first); contacts within 1.17 times their covalent radii and 0.7 Å of both atoms' shortest: Er–N 9.0 per nm² at 2.23 Å, Er–Al 18.0 per nm² at 3.11–3.12 Å", "structure": {"cell_A": [[6.203, 0.0, 0.0], [-3.102, 5.372, 0.0], [0.0, 0.0, 50.4]], "symbols": "Al N N N N Al Al Al Al N N N N Al Al Al Al N N N N Al Al Al Al N N N N Al Al Al Al N N N N Al Al Al Al N N N N Al Al Al Al N N N N Al Al Al Al N N N N Al Al Al Al N N N N Al Al Al Er Er Er Er Er Er Er Er Er Er Er Er Er Er Er", "substrate_atoms": 72, "positions_from_the_learned_potential_A": [[4.65, 2.68, 7.64], [4.65, 1.02, 8.48], [3.21, 3.52, 8.48], [1.55, 0.89, 8.73], [-0.11, 3.52, 8.48], [1.55, 4.47, 8.88], [3.02, 1.74, 9.24], [-1.55, 4.57, 9.24], [0.08, 1.74, 9.24], [1.55, 4.48, 10.9], [3.11, 1.79, 11.1], [-1.55, 4.46, 11.1], [-0.01, 1.8, 11.1], [4.65, 0.88, 11.64], [3.09, 3.59, 11.64], [1.55, 0.89, 11.66], [0.01, 3.59, 11.64], [4.65, 0.9, 13.53], [3.1, 3.58, 13.53], [1.55, 0.9, 13.53], [0.0, 3.58, 13.53], [1.55, 4.48, 14.12], [3.1, 1.79, 14.12], [-1.55, 4.48, 14.12], [0.0, 1.79, 14.12], [1.55, 4.48, 16.02], [3.1, 1.79, 16.02], [-1.55, 4.48, 16.02], [0.0, 1.79, 16.02], [4.65, 0.9, 16.61], [3.1, 3.58, 16.61], [1.55, 0.9, 16.61], [0.0, 3.58, 16.61], [4.65, 0.9, 18.51], [3.1, 3.58, 18.51], [1.55, 0.9, 18.51], [0.0, 3.58, 18.51], [1.55, 4.48, 19.1], [3.1, 1.79, 19.1], [-1.55, 4.48, 19.1], [0.0, 1.79, 19.1], [1.55, 4.48, 20.99], [3.1, 1.79, 20.99], [-1.55, 4.48, 20.99], [0.0, 1.79, 20.99], [4.65, 0.9, 21.58], [3.1, 3.58, 21.58], [1.55, 0.9, 21.58], [0.0, 3.58, 21.58], [4.65, 0.9, 23.48], [3.1, 3.58, 23.48], [1.55, 0.9, 23.48], [0.0, 3.58, 23.48], [1.55, 4.48, 24.05], [3.1, 1.79, 24.05], [-1.55, 4.47, 24.05], [-0.0, 1.79, 24.05], [1.55, 4.48, 25.94], [3.1, 1.79, 25.96], [-1.55, 4.47, 25.96], [-0.0, 1.79, 25.96], [4.65, 0.88, 26.54], [3.09, 3.59, 26.54], [1.55, 0.9, 26.48], [0.02, 3.59, 26.54], [4.65, 0.92, 28.43], [3.12, 3.58, 28.43], [1.55, 0.9, 28.41], [-0.02, 3.57, 28.43], [3.1, 1.8, 28.9], [-1.55, 4.47, 28.91], [-0.0, 1.79, 28.91], [1.54, 0.89, 42.76], [-0.53, 4.48, 40.0], [1.54, 0.91, 37.12], [-0.46, 4.47, 34.22], [1.55, 0.89, 31.49], [4.64, 2.68, 42.76], [5.68, 0.9, 40.0], [4.64, 2.7, 37.12], [5.63, 0.85, 34.23], [4.65, 2.68, 31.51], [1.54, 4.47, 42.76], [2.57, 2.69, 40.0], [1.54, 4.49, 37.12], [2.56, 2.76, 34.22], [1.55, 4.48, 29.81]], "relaxed_positions_A": [[4.65, 2.68, 7.64], [4.65, 1.02, 8.48], [3.21, 3.52, 8.48], [1.55, 0.89, 8.73], [-0.11, 3.52, 8.48], [1.55, 4.47, 8.88], [3.02, 1.74, 9.24], [-1.55, 4.57, 9.24], [0.08, 1.74, 9.24], [1.55, 4.48, 10.9], [3.11, 1.79, 11.1], [-1.55, 4.46, 11.1], [-0.01, 1.8, 11.1], [4.65, 0.88, 11.64], [3.09, 3.59, 11.64], [1.55, 0.89, 11.66], [0.01, 3.59, 11.64], [4.65, 0.9, 13.53], [3.1, 3.58, 13.53], [1.55, 0.9, 13.53], [0.0, 3.58, 13.53], [1.55, 4.48, 14.12], [3.1, 1.79, 14.12], [-1.55, 4.48, 14.12], [0.0, 1.79, 14.12], [1.55, 4.48, 16.02], [3.1, 1.79, 16.02], [-1.55, 4.48, 16.02], [0.0, 1.79, 16.02], [4.65, 0.9, 16.61], [3.1, 3.58, 16.61], [1.55, 0.9, 16.61], [0.0, 3.58, 16.61], [4.65, 0.9, 18.51], [3.1, 3.58, 18.51], [1.55, 0.9, 18.51], [0.0, 3.58, 18.51], [1.55, 4.48, 19.1], [3.1, 1.79, 19.1], [-1.55, 4.48, 19.1], [0.0, 1.79, 19.1], [1.55, 4.48, 20.99], [3.1, 1.79, 20.99], [-1.55, 4.48, 20.99], [0.0, 1.79, 20.99], [4.65, 0.9, 21.58], [3.1, 3.58, 21.58], [1.55, 0.9, 21.58], [0.0, 3.58, 21.58], [4.65, 0.9, 23.48], [3.1, 3.58, 23.48], [1.55, 0.9, 23.48], [0.0, 3.58, 23.48], [1.55, 4.48, 24.07], [3.1, 1.79, 24.07], [-1.55, 4.47, 24.07], [-0.0, 1.79, 24.07], [1.55, 4.48, 25.96], [3.1, 1.79, 25.97], [-1.55, 4.47, 25.97], [-0.0, 1.79, 25.97], [4.65, 0.88, 26.57], [3.09, 3.59, 26.57], [1.55, 0.9, 26.52], [0.01, 3.59, 26.57], [4.65, 0.92, 28.46], [3.13, 3.57, 28.46], [1.55, 0.9, 28.43], [-0.02, 3.57, 28.46], [3.1, 1.79, 28.99], [-1.55, 4.48, 28.99], [0.0, 1.79, 28.99], [1.54, 0.87, 42.56], [-0.53, 4.46, 39.8], [1.54, 0.89, 36.92], [-0.46, 4.47, 34.21], [1.55, 0.9, 31.54], [4.64, 2.67, 42.56], [5.67, 0.88, 39.8], [4.64, 2.68, 36.92], [5.63, 0.84, 34.19], [4.66, 2.69, 31.55], [1.54, 4.46, 42.56], [2.57, 2.67, 39.8], [1.54, 4.47, 36.92], [2.55, 2.75, 34.2], [1.55, 4.48, 29.75]], "largest_force_eV_per_A": 0.045}, "notes_on_the_results": {"warnings": ["The slab of AlN carries a field, by which its levels are put 0.22 eV higher at the interface than in its middle. The values are less sure for that.", "Alone, the slab of AlN has states deep in its gap, as a face that isn't fully reconstructed does. Its bare levels, the dipole and the work may therefore be far from a real surface's, and so may the line-up where the crystals hardly bond.", "The joined cell has rearranged, moving an atom of Er in Er by 1.7 Å, and another search could end elsewhere."]}, "run_times": ["structure search with the learned potential PET-MAD and D3 (87 atoms): 250 s on 16 vCPUs (AMD EPYC).", "r²SCAN+rVV10 potentials and edges of a bulk crystal in our DFT code (4 atoms): 4 s on 16 vCPUs (AMD EPYC).", "HSE06 band edges of a bulk crystal in our DFT code (4 atoms): 8 s on 16 vCPUs (Intel Xeon).", "r²SCAN+rVV10 relaxation of a slab in our DFT code, 5 runs (15 to 87 atoms): 46 to 527 s each on 16 vCPUs (AMD EPYC, Intel Xeon).", "r²SCAN+rVV10 single point of a slab in our DFT code, 5 runs (15 to 87 atoms): 26 to 247 s each on 16 vCPUs (AMD EPYC, Intel Xeon)."]}